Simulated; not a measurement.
{"formula": "Cs3NbH8", "space_group": "Cm", "property": "effective masses", "method": {"name": "r²SCAN without spin–orbit coupling or phonons, as the bare bands' conductivity masses, averaged over each edge's carriers at 300 K", "program": "The DFT code and BoltzTraP2 26.3.1", "known_error": "We have no test on bands as narrow as its holes', whose masses depend strongly on the functional, and whose real carriers often hop as small polarons, while in our tests the electrons' masses of 12 semiconductors were 8% off HSE06's."}, "notes": ["A carrier's mass is the harmonic mean over directions.", "The distance to the next band is the least at one k-point, among the states within 0.1 eV of the edge.", "A density-of-states mass gives the effective density of states at 300 K, and can lie under the conductivity mass where a band isn't parabolic.", "Coordinates of k are in the reciprocal axes of the conventional cell.", "The remaining notes are on the crystal's structure and ground state.", "The gap in r²SCAN is typically 20 to 30% too narrow, by our tests."], "values": {"electron_mass_mₑ": 1.6, "electron_masses_by_direction_mₑ": {"at 7° from [10−1]": 1.4, "along b": 1.7, "at 16° from [101]": 1.9}, "electron_density_of_states_mass_mₑ": 1.5, "effective_density_of_conduction_states_at_300_K_per_cm3": 4.4e+19, "conduction_bottom_at": "zone-boundary point k = (1, 0, −0.5)", "distance_to_the_next_conduction_band_eV": 1.97, "hole_mass_mₑ": 7.1, "hole_masses_by_direction_mₑ": {"along b": 4.1, "normal to the ab plane": 6.5, "along a": 39}, "hole_density_of_states_mass_mₑ": 10, "effective_density_of_valence_states_at_300_K_per_cm3": 7.9e+20, "valence_top_at": "zone-boundary point k = (1, 0, −0.5)", "distance_to_the_next_valence_band_eV": 0.01}, "structure": {"cell": {"a": 8.986, "b": 9.869, "c": 6.617, "beta": 131.13}, "sites": [["Cs", "2a", 0, 0, 0], ["Cs", "4b", -0.0032, 0.2508, 0.4949], ["Nb", "2a", 0.4993, 0, 0.9987], ["H", "2a", 0.2322, 0, 0.7935], ["H", "2a", 0.3774, 0, 0.632], ["H", "2a", 0.4228, 0, 0.1973], ["H", "2a", 0.7325, 0, 0.3721], ["H", "4b", 0.1698, 0.3983, -0.0006], ["H", "4b", 0.4209, 0.1841, 0.9396]], "relaxed_in": "r²SCAN", "starting_structure": "a guess, made by putting other elements into another crystal's structure, and relaxing or resizing it with learned potentials"}, "ground_state": {"method": "r²SCAN", "program": "dft", "energy_above_hull_meV_per_atom": 0, "magnetic_order": "none"}, "run_times": {"this_property": ["r²SCAN single point with band energies, 4 runs (12 atoms, 48 k-points): from 10 s (bands at 76 k-points) to 21 s (bands at 320 k-points) on 16 vCPUs (Intel Xeon), summing to 59 s.", "r²SCAN single point with band energies, 2 runs (12 atoms, 48 k-points): 12 s (bands at 1 k-point) and 22 s (bands at 50 k-points) on 4 vCPUs (Intel Xeon).", "BoltzTraP2, band interpolation and Boltzmann transport (12 atoms, 6 bands, 371 irreducible k-points): 7 s on 4 vCPUs (Intel Xeon).", "Together these used 18 vCPU-minutes."]}}